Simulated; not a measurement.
{"material": "Im-3m Nb(111) on P-3m1 La₂O₃(0001)", "family": "metals on semiconductors and insulators", "design": {"substrate": "La2O3", "film": "Nb", "fit": 1}, "method": "One abrupt interface between two stoichiometric slabs in vacuum, at 0 K, with the film strained to the substrate. Indices are on the axes of each space group's standard setting. Each crystal was relaxed beforehand in r²SCAN+rVV10 in VASP. The learned potential PET-MAD ranked its faces and endings, and with D3 chose the arrangement, and but for magnetic metals and some other magnets set the film's thinning and inner displacements and each slab's far face, which DFT holds as they are. r²SCAN+rVV10 in our DFT code (PAW, 480 eV, dipole correction) relaxed up to 6 Å on each side of the interface, and the same atoms of each slab alone, for up to three pairs of endings. The values are those of the pair with the highest work of separation less the cost of its two cuts, which is the potential's less what the bare slabs gain in DFT. Band edges are those of the unstrained bulk crystals in HSE06, plus any spin–orbit shift from r²SCAN in VASP, lined up by the atoms' potentials in each slab's middle, and followed to the interface along any field there.", "check_against_measurements": {"summary": "The barriers were compared with published measurements on 249 pairs, whatever face was measured and with a pair's two barriers related by its measured gap, and were 0.45 eV off for electrons and 0.53 for holes (root mean square), with the largest misses on wide gaps. Their differences between two substrates under one metal beat predicting none, though for electrons only narrowly without the gaps of over 5 eV, but those between two metals on one substrate didn't: they were 0.44 eV off against 0.38, though 70% of those measured at 0.2 eV or more had the right sign. The works were compared with those of 62 pairs, mostly from liquid drops on ceramics or glass and then raised by 28% (the median by which the solid metals' calculated surface energies exceed their liquids' measured surface tensions), and were 0.76 J/m² too high on average, most of all on nitrides, SiC and diamond, and their differences were worse than predicting none (1.04 against 0.54 J/m²). The dipole is unchecked. Where two metals' barriers were calculated to differ by 0.65 eV or more, the measured difference was typically a third of that, so a ranking of metals is the calculation's, and may not hold in real contacts. The 25 electron barriers that were calculated at 0.6 eV or less, with 1.5 eV or more for holes, were 0.5 eV too low on average. About a fifth of the library was added after this comparison: most of its magnets, ordered alloys and semimetals, every crystal of over 24 atoms, and those with Pr, Nd or a noble gas. Eleven electron barriers with those metals, seven of them Cr's, were then 0.77 eV off, or 0.43 without Cr on BN, which was 2.2 eV too low. Three more were stopped unfinished.", "properties": {"electron barrier": {"bar": "missed, with an error in a change of substrate of 0.63 eV, against a bar of 0.40 and 1.31 for predicting no change", "least_change_taken_as_resolved": "0.65 eV"}, "hole barrier": {"bar": "missed, with an error in a change of substrate of 0.80 eV, against a bar of 0.40 and 1.71 for predicting no change", "least_change_taken_as_resolved": "0.8 eV"}}, "failed": {"a barrier's change between two metals on one substrate": "an error of 0.44 eV, against a bar of 0.40 and 0.38 for predicting no change", "work of separation": "an error in a change of 1.04 J/m², against a bar of 0.45 and 0.54 for predicting no change"}}, "known_limit": "Against measurements of liquid metals on crystals with a gap, this method's works of separation did worse than predicting no change. They are those of ideal, clean faces, and can be many times the measured ones, above all on diamond, SiC and nitrides.", "warnings": ["Nothing tests how far the two crystals would react in time, or whether this interface could be grown. Other faces, endings or oxygen contents can give very different values."], "substrate": {"formula": "La2O3", "space_group": "P-3m1", "lattice_lengths_A": [3.924, 3.924, 6.077], "face": "(0001)", "cells_in_the_ending": 1, "outer_planes_before_relaxing": "O, La at 0.7 Å, O at 2.1 Å", "on_the_relaxed_bare_face": "each element's outermost atom lies at a depth of 0.0 Å for O and 0.6 Å for La", "hse06_gap_eV": 5.27, "r2scan_rvv10_gap_without_spin_orbit_coupling_eV": 4.18, "spin_orbit_coupling_included": true, "bare_ionisation_energy_eV": 6.37, "bare_electron_affinity_eV": 1.09}, "film": {"formula": "Nb", "space_group": "Im-3m", "lattice_lengths_A": [3.294, 3.294, 3.294], "face": "(111)", "cells_in_the_ending": 1, "outer_planes_before_relaxing": "Nb, Nb at 1.0 Å, Nb at 1.9 Å, Nb at 2.9 Å", "note": "The lattice lengths are the unstrained crystal's, and the bare levels the strained film's.", "bare_work_function_eV": 3.76}, "fit": "3 cells of Nb(111) on 4 of La₂O₃(0001), with [11-2] along [11-20], in 53.3 Å² and 99 atoms; the film is strained by −2.7% and −2.7% in the plane and +4.7% along its normal", "values": {"electron_barrier_eV": 1.29, "hole_barrier_eV": 3.98, "work_of_separation_J_per_m2": 1.79, "shortest_distance_across_A": 2.09, "interface_dipole_eV": 1.37}, "standard_errors": {}, "definitions": {"electron_barrier_eV": "The substrate's conduction edge less the Fermi level.", "hole_barrier_eV": "The Fermi level less the substrate's valence edge.", "work_of_separation_J_per_m2": "The energy to part the interface into two relaxed slabs, with the film still strained.", "shortest_distance_across_A": "The shortest distance between an atom of the substrate and one of the film.", "interface_dipole_eV": "How far joining raises the film's levels against the substrate's, from where a common vacuum level puts them."}, "search": ["the learned potential PET-MAD, with D3's dispersion, relaxed 32 placings, and has a work of separation of 2.20 J/m² for this one", "La₂O₃ ends, before relaxing and in one cell of its face, in O, La at 0.7 Å, O at 2.1 Å"], "other_endings": [], "bonding": "shortest distance across 2.09 Å (Nb–O, the film's atom first); contacts within 1.17 times their covalent radii and 0.7 Å of both atoms' shortest: Nb–O 7.5 per nm² at 2.09–2.12 Å, Nb–La 1.9 per nm² at 3.75 Å", "structure": {"cell_A": [[7.848, 0.0, 0.0], [-3.924, 6.797, 0.0], [0.0, 0.0, 43.2]], "symbols": "O La O La O O La O La O O La O La O O La O La O O La O La O O La O La O O La O La O O La O La O O La O La O O La O La O O La O La O O La O La O Nb Nb Nb Nb Nb Nb Nb Nb Nb Nb Nb Nb Nb Nb Nb Nb Nb Nb Nb Nb Nb Nb Nb Nb Nb Nb Nb Nb Nb Nb Nb Nb Nb Nb Nb Nb Nb Nb Nb", "substrate_atoms": 60, "positions_from_the_learned_potential_A": [[-0.0, 2.26, 6.66], [1.96, 1.13, 7.29], [0.0, 0.01, 8.82], [-0.0, 2.26, 10.31], [1.96, 1.13, 10.99], [-0.0, 2.27, 12.75], [1.96, 1.13, 13.41], [0.0, 0.0, 14.9], [-0.0, 2.27, 16.39], [1.96, 1.13, 17.05], [-0.0, 2.27, 18.85], [1.96, 1.15, 19.46], [0.1, 0.16, 21.03], [0.2, 2.0, 22.61], [2.29, 1.04, 23.15], [-1.96, 5.66, 6.66], [-0.0, 4.53, 7.29], [-1.96, 3.4, 8.82], [-1.96, 5.66, 10.31], [0.0, 4.53, 10.99], [-1.96, 5.66, 12.75], [-0.0, 4.53, 13.41], [-1.96, 3.4, 14.9], [-1.96, 5.66, 16.39], [-0.0, 4.53, 17.05], [-1.96, 5.66, 18.89], [0.01, 4.53, 19.46], [5.7, 3.41, 21.03], [-1.96, 5.67, 22.33], [-0.25, 4.29, 23.14], [3.92, 2.26, 6.66], [5.88, 1.13, 7.29], [3.93, 0.01, 8.82], [3.92, 2.26, 10.31], [5.89, 1.13, 10.99], [3.92, 2.27, 12.75], [5.89, 1.13, 13.41], [3.92, -0.0, 14.9], [3.92, 2.27, 16.39], [5.89, 1.13, 17.05], [3.92, 2.26, 18.85], [5.88, 1.13, 19.48], [0.09, 6.64, 21.04], [4.06, 2.57, 22.61], [5.89, 1.13, 23.41], [1.96, 5.66, 6.66], [3.92, 4.53, 7.29], [1.96, 3.4, 8.82], [1.96, 5.66, 10.31], [3.93, 4.53, 10.99], [1.96, 5.66, 12.75], [3.92, 4.53, 13.41], [1.96, 3.4, 14.9], [1.96, 5.66, 16.39], [3.92, 4.53, 17.05], [1.97, 5.66, 18.85], [3.91, 4.52, 19.46], [1.96, 3.41, 21.18], [1.63, 5.62, 22.6], [3.84, 4.87, 23.14], [3.26, 1.13, 36.54], [0.65, 1.13, 35.79], [-1.97, 5.66, 34.93], [3.26, 1.13, 33.83], [0.65, 1.13, 32.88], [-1.97, 5.66, 31.87], [3.27, 1.13, 30.9], [0.62, 1.14, 29.91], [-1.97, 5.66, 28.96], [3.25, 1.13, 27.97], [0.55, 1.18, 26.82], [-1.96, 5.67, 26.19], [2.89, 1.04, 25.1], [-0.67, 3.4, 36.54], [4.57, 3.4, 35.79], [5.88, 1.13, 34.93], [-0.66, 3.4, 33.83], [4.57, 3.4, 32.88], [5.88, 1.13, 31.87], [-0.66, 3.4, 30.9], [4.58, 3.37, 29.9], [5.88, 1.13, 28.86], [-0.65, 3.41, 27.96], [4.59, 3.28, 26.82], [5.88, 1.13, 25.5], [-0.55, 3.78, 25.1], [3.26, 5.66, 36.54], [0.65, 5.66, 35.79], [1.96, 3.4, 34.93], [3.26, 5.66, 33.83], [0.65, 5.66, 32.88], [1.96, 3.4, 31.87], [3.27, 5.66, 30.9], [0.67, 5.68, 29.91], [1.96, 3.4, 28.89], [3.27, 5.66, 27.96], [0.74, 5.73, 26.82], [1.96, 3.4, 26.01], [3.53, 5.38, 25.1]], "relaxed_positions_A": [[-0.0, 2.26, 6.66], [1.96, 1.13, 7.29], [0.0, 0.01, 8.82], [-0.0, 2.26, 10.31], [1.96, 1.13, 10.99], [0.0, 2.27, 12.75], [1.96, 1.13, 13.41], [0.0, 0.0, 14.9], [0.0, 2.27, 16.39], [1.96, 1.13, 17.05], [0.0, 2.27, 18.83], [1.97, 1.14, 19.49], [0.07, 0.15, 20.97], [0.19, 2.0, 22.6], [2.32, 1.04, 23.1], [-1.96, 5.66, 6.66], [-0.0, 4.53, 7.29], [-1.96, 3.4, 8.82], [-1.96, 5.66, 10.31], [0.0, 4.53, 10.99], [-1.96, 5.66, 12.75], [0.0, 4.53, 13.41], [-1.96, 3.4, 14.9], [-1.96, 5.66, 16.39], [0.0, 4.53, 17.05], [-1.96, 5.66, 18.86], [0.01, 4.52, 19.49], [5.72, 3.39, 20.97], [-1.96, 5.66, 22.4], [-0.26, 4.27, 23.1], [3.92, 2.26, 6.66], [5.88, 1.13, 7.29], [3.93, 0.01, 8.82], [3.92, 2.26, 10.31], [5.89, 1.13, 10.99], [3.92, 2.27, 12.75], [5.89, 1.13, 13.41], [3.92, 0.0, 14.9], [3.92, 2.27, 16.39], [5.89, 1.13, 17.05], [3.92, 2.27, 18.83], [5.89, 1.13, 19.52], [0.09, 6.66, 20.97], [4.06, 2.56, 22.6], [5.89, 1.13, 23.32], [1.96, 5.66, 6.66], [3.92, 4.53, 7.29], [1.96, 3.4, 8.82], [1.96, 5.66, 10.31], [3.93, 4.53, 10.99], [1.96, 5.66, 12.75], [3.92, 4.53, 13.41], [1.96, 3.4, 14.9], [1.96, 5.66, 16.39], [3.92, 4.53, 17.05], [1.96, 5.66, 18.83], [3.91, 4.53, 19.49], [1.96, 3.4, 21.1], [1.64, 5.63, 22.6], [3.82, 4.88, 23.1], [3.27, 1.15, 36.53], [0.66, 1.15, 35.78], [-1.95, 5.68, 34.92], [3.28, 1.15, 33.82], [0.66, 1.15, 32.87], [-1.95, 5.68, 31.86], [3.28, 1.15, 30.89], [0.64, 1.16, 29.9], [-1.96, 5.67, 28.9], [3.26, 1.13, 27.94], [0.54, 1.17, 26.82], [-1.97, 5.66, 26.14], [2.87, 1.05, 25.11], [-0.66, 3.42, 36.53], [4.58, 3.41, 35.78], [5.89, 1.15, 34.92], [-0.65, 3.41, 33.82], [4.58, 3.41, 32.87], [5.89, 1.15, 31.86], [-0.64, 3.41, 30.89], [4.59, 3.39, 29.9], [5.89, 1.14, 28.87], [-0.65, 3.41, 27.94], [4.6, 3.28, 26.83], [5.88, 1.13, 25.44], [-0.52, 3.79, 25.11], [3.27, 5.68, 36.53], [0.66, 5.68, 35.78], [1.97, 3.41, 34.92], [3.28, 5.68, 33.82], [0.66, 5.68, 32.87], [1.97, 3.41, 31.86], [3.28, 5.68, 30.89], [0.68, 5.69, 29.9], [1.96, 3.4, 28.87], [3.28, 5.66, 27.94], [0.74, 5.74, 26.82], [1.96, 3.4, 26.01], [3.54, 5.35, 25.11]], "largest_force_eV_per_A": 0.023}, "run_times": ["structure search with the learned potential PET-MAD and D3 (99 atoms): 135 s on 16 vCPUs (AMD EPYC).", "r²SCAN+rVV10 potentials and edges of a bulk crystal in our DFT code (5 atoms): 6 s on 16 vCPUs (AMD EPYC).", "HSE06 band edges of a bulk crystal in our DFT code (5 atoms): 7 s on 16 vCPUs (AMD EPYC).", "r²SCAN+rVV10 relaxation of a slab in our DFT code, 3 runs (39 to 99 atoms): 39 to 1,232 s each on 16 vCPUs (AMD EPYC, Intel Xeon).", "r²SCAN+rVV10 single point of a slab in our DFT code, 3 runs (39 to 99 atoms): 40 to 297 s each on 16 vCPUs (AMD EPYC, Intel Xeon)."]}